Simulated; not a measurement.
{"formula": "Y8RhIn3", "space_group": "P6_3mc", "property": "orbital make-up of the electronic states", "method": {"name": "r²SCAN, with Löwdin's projections of the states", "program": "our DFT code", "known_error": "In our tests on 61 crystals, our DFT code and VASP agreed within 0.05 eV on a centre and 1 point on a share nine times in ten, but another choice of orbitals often changes a share by 10 to 60% of itself, and typically moves a centre by 0.1 eV, or by 0.3 for an early metal's d and 0.7 for a metal's p."}, "notes": ["Our DFT code projects the states on free atoms' orbitals, made orthogonal by Löwdin's method, and our own script averages over energy, so counts and shares are approximate.", "A shell's centre is the mean energy of the middle 80% of its filled states, over all its element's atoms, and its marks are the means around their 10% and 90% points. Its count includes its share of the bonds, so a formally empty shell has one too.", "Energies are from the Fermi level, and states are counted down to −12 eV, or −17 for Y 4d, In 5s and In 5p. A shell may have gaps between its marks, so its centre is a mean and needn't be a level. Weight in a distant band can pull a mark far out, and the centre too.", "Densities of states are of both spins, and are converged to about 5%, except beside narrow peaks and in dips. Those at the Fermi level are averaged over about 0.1 eV, so beside a steep edge they take in its tail.", "The rest of the states lies in shells that aren't named, such as most elements' outer s, or in no orbital, as between the atoms. Most metals' empty p shells aren't projected on, so their neighbours' counts and shares take in part of that weight.", "The d shell of Y is wide enough to take in part of the neighbours' states, so its weight in the filled states and at the Fermi level can be too high.", "These states are calculated without spin–orbit coupling, which would split In 5p."], "caution": "The crystal's structure or ground state is in some doubt; see the notes after the results.", "values": {"filled_shells": {"Y 4d": {"electrons_per_atom": 2.0, "centre_eV": -1.58, "lower_mark_eV": -4.0, "upper_mark_eV": -0.3}, "Rh 4d": {"electrons_per_atom": 8.3, "centre_eV": -2.7, "lower_mark_eV": -3.0, "upper_mark_eV": -2.1}, "In 5s": {"electrons_per_atom": 1.2, "centre_eV": -5.87, "lower_mark_eV": -6.6, "upper_mark_eV": -4.2}, "In 5p": {"electrons_per_atom": 2.6, "centre_eV": -1.78, "lower_mark_eV": -3.3, "upper_mark_eV": -0.7}}, "states_at_the_fermi_level_per_eV_per_atom": 0.12, "mean_states_per_eV_per_atom_in_ranges_from_the_fermi_level": {"−1.5 to 0 eV": 0.77, "−0.3 to 0 eV": 0.51, "0 to 0.3 eV": 0.42, "0 to 1.5 eV": 1.02}, "shares_at_the_fermi_level_percent": {"Y 4d": 72, "In 5p": 11, "Rh 4d": 2, "In 5s": 1, "the rest": 14}, "states_at_the_fermi_level_per_eV_per_atom_of_its_element": {"Y 4d": 0.13, "Rh 4d": 0.033, "In 5s": 0.004, "In 5p": 0.052}}, "structure": {"cell": {"a": 10.421, "c": 7.102}, "sites": [["Y", "2a", 0, 0, 0], ["Y", "2b", "1/3", "2/3", 0.1027], ["Y", "6c", 0.1757, 0.8243, 0.7783], ["Y", "6c", 0.4658, 0.5342, 0.4844], ["Rh", "2b", "1/3", "2/3", 0.7125], ["In", "6c", 0.1635, 0.8365, 0.2367]], "relaxed_in": "r²SCAN", "starting_structure": "a guess, made by putting other elements into another crystal's structure, and relaxing or resizing it with learned potentials"}, "ground_state": {"method": "r²SCAN", "program": "our DFT code", "energy_above_hull_meV_per_atom": 0, "magnetic_order": "none"}, "notes_on_the_results": {"notes": ["Within 1.5 eV of the Fermi level the density of states, per eV and atom and averaged over about 0.1 eV, is highest (1.79) at +1.10 eV. It stays above half of that from +0.48 to +1.33 eV. Within 1.5 eV of the Fermi level it is lowest (0.12) at the Fermi level.", "The remaining notes are on the crystal's structure and ground state.", "The ground state's bands, in r²SCAN, touch or overlap only slightly, and that functional can close a real gap."]}, "run_times": {"this_property": ["Our DFT code, r²SCAN single point with density of states (24 atoms, 80 k-points, 640-point k-mesh for the density of states): 4.8 min on 16 vCPUs (Intel Xeon)."]}}